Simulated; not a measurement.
{"series": "Thermal ALD from Ru(CO)5 and Al(CH3CH(CH2)CH3)3", "what_changes": "the film or its face", "about": "These values are gathered from the members' own records, and the series may have further members that aren't given here. A pair of members is compared in the methods that have both. The methods disagree on it if two put it in opposite orders, each by more than any stated margin, and it's otherwise too close to tell if one is within that margin. Signs are counted likewise. A percentage is null where the mean size is within the margin. Agreement between methods doesn't show that they're right.", "quantities": [{"quantity": "the lowest temperature at which the precursor by itself goes on depositing its metal, or a carbide, nitride, oxide or phosphide of it, in K", "methods_and_checks": ["Our own mean-field simulations of thermal ALD on one face of the film, every 25 °C from 50 to 650 °C, with rate constants from plane-wave DFT: rev-vdW-DF2's structures and vibrations, and each functional's single points. Doses are 10 Pa of the precursor for 2 s and 100 Pa of each co-reactant for 10 s. optB88-vdW is close kin to rev-vdW-DF2, and RPBE has no dispersion, which can give a molecule a false barrier to landing. The model has only the film's own surface and buries free carbon only where a quantity says so, so it can miss the decomposition that ends a real window. It assumes that by-products never return, so that an uphill cycle can run, that a dose of Si or B limits itself, and that just one layer of a compound film can react in a cycle, and mixes freely. It also assumes that H and a co-reactant's own species don't crowd the precursor's, though in DFT's layers they do. Many windows rest on that, so a note gives rev-vdW-DF2's value with shared crowding where it differs. Each cycle has its own list of steps, whose choice can change a carbon-bearing precursor's growth hundreds of times, and decide whether there is any. A full layer can jam, since a step's products need their whole size in it, which can give a false lack of growth. Growth can be very sensitive to those sizes: making one residue 7% smaller cut one cycle's a hundredfold, and giving fragments that differ only in H their own sizes, in place of one, moved some onsets by over 200 K, in several functionals alike. Growth counts as the film's where it's near its composition, the precursor doesn't go on depositing with its residues, and no one foreign solid stays favoured, with over one atom a nm² of its foreign elements on the face, through all the doses (in unlimited growth, the precursor's) of the last cycle, or of most of the last ones where they swing. One usually is after some dose, so a real film may be impure. Growth doesn't count as self-limited where a longer dose of the precursor, or of a co-reactant with Al or Zn, was found to raise the deposit steeply, to several layers. All four functionals put every checked deposition from a halide, a carbonyl or RuO4 too far uphill, by about half of its enthalpy's mean size, so a lack of growth, or etching, may be false even where they agree. This model missed our pass mark against published processes (70% of each outcome right, and temperatures within 50 K, better than guessing their median and 75% in order). So did an earlier version, whose cases guided its changes. It ran at its own doses, on flat faces, and is fitted to no case, but wasn't built blind to any. Growth counted, self-limited or not, at any temperature that the paper tried, unless one foreign solid stayed favoured. The figures are rev-vdW-DF2's. Its new cases are too few for a pass. Of 6 processes that grew the metal, it grew it in 3, but all of those are just old cases with one more dose. In 6 that grew an oxide or a nitride, it grew no metal, but nothing else either. For 7 precursors, its temperatures of decomposition were a mean 219 K from the published ones (42% of the absolute temperature; +162 K with its sign), or 120 K (23%; +40 K) if their carbon can become graphite, against 85 K for guessing their median. Many of the published ones are only upper bounds, and one is disputed. On the old cases, which are no test of the changes, it grew the metal in 19 of the 24 that did (RPBE in 4, and rev-vdW-DF2 in 2 if every adsorbate crowds every other), and wrongly in 3 of the 11 that didn't. It was off by 78 K (16%; +58 K) in 18 lowest reported temperatures of growth, against 47 K for guessing, and by 267 K (50%; +255 K) in 8 of decomposition, or 126 K (24%; +37 K) with graphite, against 86 K. Temperatures outside 50 to 650 °C count as those ends, and without graphite 9 of the 15 precursors didn't decompose below 650 °C. Most of the processes that grew the metal burn the ligands of Ru, Rh or Ir, and none confirms the model's growth from a chloride, or of a silicide or an aluminide. The model also missed our pass mark on published processes for Co, Cu, Ni, Pt, W and four nitrides, with no silicide or aluminide among them. They were listed beforehand, but the model was then changed after runs on closely related cycles, and a few weren't calculated. In rev-vdW-DF2 it grew the metal in 13 of 15 that did (7 if every adsorbate crowds every other, and 4 in RPBE), though two of those were only a Cu precursor's own decomposition. The count stayed at 13 until more of nitrogen's steps were added, which made it 14, but that came after these results had been seen, so the gain is no test. It grew the metal in just 2 of 12 more that had been set aside as poorer tests. It grew a conducting nitride in 2 of 10 that did, and only from 450 °C. Of 28 that gave an oxide, another nitride or nothing, it wrongly grew the conductor in 11 (4 with that crowding), and nothing in 14. With O₂ or O₃ as the only co-reactant, all 12 processes of Co, Cu, Ni and W really gave oxides, but it gave the metal in 7. It was off by a mean 122 K (23% of the absolute temperature; +89 K with its sign) in 11 lowest reported temperatures of growth, most of all on the nitrides, against 79 K for guessing their median. In 11 temperatures of decomposition, many only bounds and none on Cu or Ni, it was off by 264 K (51%; +264 K), or 135 K (26%; +84 K) with graphite, against 66 K. Those figures count as 650 °C the 2 that didn't grow below that, and the 7 that didn't decompose (1 with graphite)."], "members": [{"member": "RuAl(100)", "note": "Any metal from the precursor by itself grows at this compound face's rates, though it would soon cover the face, so such growth may be false. The precursor's carbon has no sink in the model's main runs, so any that stays shuts the face, and limits the growth by assumption. A lack of deposition by the precursor alone, or a window's upper end, is therefore no sign that it's stable. In the other limit, if its carbon can also become graphite with no barrier, which may be too easy, the precursor alone first goes on depositing at 425 °C in rev-vdW-DF2. Only bare C atoms and chains become graphite, so any other fragments can jam the face, and delay that by over 100 K.", "rev-vdW-DF2": 698.0, "r²SCAN+rVV10": 773.0, "optB88-vdW": 698.0, "RPBE": 798.0}, {"member": "RuAl(110)", "note": "Perhaps lower in RPBE. Any metal from the precursor by itself grows at this compound face's rates, though it would soon cover the face, so such growth may be false. The precursor's carbon has no sink in the model's main runs, so any that stays shuts the face, and limits the growth by assumption. A lack of deposition by the precursor alone, or a window's upper end, is therefore no sign that it's stable. In the other limit, if its carbon can also become graphite with no barrier, which may be too easy, the precursor alone first goes on depositing at 125 °C in rev-vdW-DF2. Only bare C atoms and chains become graphite, so any other fragments can jam the face, and delay that by over 100 K.", "rev-vdW-DF2": 398.0, "r²SCAN+rVV10": 423.0, "optB88-vdW": 373.0, "RPBE": 323.0}], "agreement": {"margin": 25.0, "all methods but RPBE": {"on_each_member's_sign": {"agree": 2, "disagree": 0}, "on_each_pair's_order": {"agree": 1, "disagree": 0}}, "all methods": {"on_each_member's_sign": {"agree": 2, "disagree": 0}, "on_each_pair's_order": {"agree": 1, "disagree": 0}}, "r²SCAN+rVV10 against rev-vdW-DF2": {"on_each_member's_sign": {"agree": 2, "disagree": 0}, "on_each_pair's_order": {"agree": 1, "disagree": 0}, "mean_difference": 50.0, "mean_absolute_difference_as_percent_of_the_mean_size": 9.1, "mean_absolute_difference_in_changes_between_members_as_percent_of_their_mean_size": 16.7}, "optB88-vdW against rev-vdW-DF2": {"on_each_member's_sign": {"agree": 2, "disagree": 0}, "on_each_pair's_order": {"agree": 1, "disagree": 0}, "mean_difference": -12.5, "mean_absolute_difference_as_percent_of_the_mean_size": 2.3, "mean_absolute_difference_in_changes_between_members_as_percent_of_their_mean_size": 8.3}, "RPBE against rev-vdW-DF2": {"on_each_member's_sign": {"agree": 2, "disagree": 0}, "on_each_pair's_order": {"agree": 1, "disagree": 0}, "mean_difference": 12.5, "mean_absolute_difference_as_percent_of_the_mean_size": 16.0, "mean_absolute_difference_in_changes_between_members_as_percent_of_their_mean_size": 58.3}}}, {"quantity": "the lowest temperature at which the precursor by itself goes on depositing if its carbon can also become graphite with no barrier, in K", "methods_and_checks": ["Our own mean-field simulations of thermal ALD on one face of the film, every 25 °C from 50 to 650 °C, with rate constants from plane-wave DFT: rev-vdW-DF2's structures and vibrations, and each functional's single points. Doses are 10 Pa of the precursor for 2 s and 100 Pa of each co-reactant for 10 s. optB88-vdW is close kin to rev-vdW-DF2, and RPBE has no dispersion, which can give a molecule a false barrier to landing. The model has only the film's own surface and buries free carbon only where a quantity says so, so it can miss the decomposition that ends a real window. It assumes that by-products never return, so that an uphill cycle can run, that a dose of Si or B limits itself, and that just one layer of a compound film can react in a cycle, and mixes freely. It also assumes that H and a co-reactant's own species don't crowd the precursor's, though in DFT's layers they do. Many windows rest on that, so a note gives rev-vdW-DF2's value with shared crowding where it differs. Each cycle has its own list of steps, whose choice can change a carbon-bearing precursor's growth hundreds of times, and decide whether there is any. A full layer can jam, since a step's products need their whole size in it, which can give a false lack of growth. Growth can be very sensitive to those sizes: making one residue 7% smaller cut one cycle's a hundredfold, and giving fragments that differ only in H their own sizes, in place of one, moved some onsets by over 200 K, in several functionals alike. Growth counts as the film's where it's near its composition, the precursor doesn't go on depositing with its residues, and no one foreign solid stays favoured, with over one atom a nm² of its foreign elements on the face, through all the doses (in unlimited growth, the precursor's) of the last cycle, or of most of the last ones where they swing. One usually is after some dose, so a real film may be impure. Growth doesn't count as self-limited where a longer dose of the precursor, or of a co-reactant with Al or Zn, was found to raise the deposit steeply, to several layers. All four functionals put every checked deposition from a halide, a carbonyl or RuO4 too far uphill, by about half of its enthalpy's mean size, so a lack of growth, or etching, may be false even where they agree. This model missed our pass mark against published processes (70% of each outcome right, and temperatures within 50 K, better than guessing their median and 75% in order). So did an earlier version, whose cases guided its changes. It ran at its own doses, on flat faces, and is fitted to no case, but wasn't built blind to any. Growth counted, self-limited or not, at any temperature that the paper tried, unless one foreign solid stayed favoured. The figures are rev-vdW-DF2's. Its new cases are too few for a pass. Of 6 processes that grew the metal, it grew it in 3, but all of those are just old cases with one more dose. In 6 that grew an oxide or a nitride, it grew no metal, but nothing else either. For 7 precursors, its temperatures of decomposition were a mean 219 K from the published ones (42% of the absolute temperature; +162 K with its sign), or 120 K (23%; +40 K) if their carbon can become graphite, against 85 K for guessing their median. Many of the published ones are only upper bounds, and one is disputed. On the old cases, which are no test of the changes, it grew the metal in 19 of the 24 that did (RPBE in 4, and rev-vdW-DF2 in 2 if every adsorbate crowds every other), and wrongly in 3 of the 11 that didn't. It was off by 78 K (16%; +58 K) in 18 lowest reported temperatures of growth, against 47 K for guessing, and by 267 K (50%; +255 K) in 8 of decomposition, or 126 K (24%; +37 K) with graphite, against 86 K. Temperatures outside 50 to 650 °C count as those ends, and without graphite 9 of the 15 precursors didn't decompose below 650 °C. Most of the processes that grew the metal burn the ligands of Ru, Rh or Ir, and none confirms the model's growth from a chloride, or of a silicide or an aluminide. The model also missed our pass mark on published processes for Co, Cu, Ni, Pt, W and four nitrides, with no silicide or aluminide among them. They were listed beforehand, but the model was then changed after runs on closely related cycles, and a few weren't calculated. In rev-vdW-DF2 it grew the metal in 13 of 15 that did (7 if every adsorbate crowds every other, and 4 in RPBE), though two of those were only a Cu precursor's own decomposition. The count stayed at 13 until more of nitrogen's steps were added, which made it 14, but that came after these results had been seen, so the gain is no test. It grew the metal in just 2 of 12 more that had been set aside as poorer tests. It grew a conducting nitride in 2 of 10 that did, and only from 450 °C. Of 28 that gave an oxide, another nitride or nothing, it wrongly grew the conductor in 11 (4 with that crowding), and nothing in 14. With O₂ or O₃ as the only co-reactant, all 12 processes of Co, Cu, Ni and W really gave oxides, but it gave the metal in 7. It was off by a mean 122 K (23% of the absolute temperature; +89 K with its sign) in 11 lowest reported temperatures of growth, most of all on the nitrides, against 79 K for guessing their median. In 11 temperatures of decomposition, many only bounds and none on Cu or Ni, it was off by 264 K (51%; +264 K), or 135 K (26%; +84 K) with graphite, against 66 K. Those figures count as 650 °C the 2 that didn't grow below that, and the 7 that didn't decompose (1 with graphite)."], "members": [{"member": "RuAl(100)", "note": "Any metal from the precursor by itself grows at this compound face's rates, though it would soon cover the face, so such growth may be false. The precursor's carbon has no sink in the model's main runs, so any that stays shuts the face, and limits the growth by assumption. A lack of deposition by the precursor alone, or a window's upper end, is therefore no sign that it's stable. In the other limit, if its carbon can also become graphite with no barrier, which may be too easy, the precursor alone first goes on depositing at 425 °C in rev-vdW-DF2. Only bare C atoms and chains become graphite, so any other fragments can jam the face, and delay that by over 100 K.", "rev-vdW-DF2": 698.0, "r²SCAN+rVV10": 773.0, "optB88-vdW": 698.0, "RPBE": 798.0}, {"member": "RuAl(110)", "note": "Perhaps lower in RPBE. Any metal from the precursor by itself grows at this compound face's rates, though it would soon cover the face, so such growth may be false. The precursor's carbon has no sink in the model's main runs, so any that stays shuts the face, and limits the growth by assumption. A lack of deposition by the precursor alone, or a window's upper end, is therefore no sign that it's stable. In the other limit, if its carbon can also become graphite with no barrier, which may be too easy, the precursor alone first goes on depositing at 125 °C in rev-vdW-DF2. Only bare C atoms and chains become graphite, so any other fragments can jam the face, and delay that by over 100 K.", "rev-vdW-DF2": 398.0, "r²SCAN+rVV10": 423.0, "optB88-vdW": 373.0, "RPBE": 323.0}], "agreement": {"margin": 25.0, "all methods but RPBE": {"on_each_member's_sign": {"agree": 2, "disagree": 0}, "on_each_pair's_order": {"agree": 1, "disagree": 0}}, "all methods": {"on_each_member's_sign": {"agree": 2, "disagree": 0}, "on_each_pair's_order": {"agree": 1, "disagree": 0}}, "r²SCAN+rVV10 against rev-vdW-DF2": {"on_each_member's_sign": {"agree": 2, "disagree": 0}, "on_each_pair's_order": {"agree": 1, "disagree": 0}, "mean_difference": 50.0, "mean_absolute_difference_as_percent_of_the_mean_size": 9.1, "mean_absolute_difference_in_changes_between_members_as_percent_of_their_mean_size": 16.7}, "optB88-vdW against rev-vdW-DF2": {"on_each_member's_sign": {"agree": 2, "disagree": 0}, "on_each_pair's_order": {"agree": 1, "disagree": 0}, "mean_difference": -12.5, "mean_absolute_difference_as_percent_of_the_mean_size": 2.3, "mean_absolute_difference_in_changes_between_members_as_percent_of_their_mean_size": 8.3}, "RPBE against rev-vdW-DF2": {"on_each_member's_sign": {"agree": 2, "disagree": 0}, "on_each_pair's_order": {"agree": 1, "disagree": 0}, "mean_difference": 12.5, "mean_absolute_difference_as_percent_of_the_mean_size": 16.0, "mean_absolute_difference_in_changes_between_members_as_percent_of_their_mean_size": 58.3}}}, {"quantity": "the width of the film's window of self-limited growth up to 400 °C, in K (25 for each temperature in it)", "methods_and_checks": ["Our own mean-field simulations of thermal ALD on one face of the film, every 25 °C from 50 to 650 °C, with rate constants from plane-wave DFT: rev-vdW-DF2's structures and vibrations, and each functional's single points. Doses are 10 Pa of the precursor for 2 s and 100 Pa of each co-reactant for 10 s. optB88-vdW is close kin to rev-vdW-DF2, and RPBE has no dispersion, which can give a molecule a false barrier to landing. The model has only the film's own surface and buries free carbon only where a quantity says so, so it can miss the decomposition that ends a real window. It assumes that by-products never return, so that an uphill cycle can run, that a dose of Si or B limits itself, and that just one layer of a compound film can react in a cycle, and mixes freely. It also assumes that H and a co-reactant's own species don't crowd the precursor's, though in DFT's layers they do. Many windows rest on that, so a note gives rev-vdW-DF2's value with shared crowding where it differs. Each cycle has its own list of steps, whose choice can change a carbon-bearing precursor's growth hundreds of times, and decide whether there is any. A full layer can jam, since a step's products need their whole size in it, which can give a false lack of growth. Growth can be very sensitive to those sizes: making one residue 7% smaller cut one cycle's a hundredfold, and giving fragments that differ only in H their own sizes, in place of one, moved some onsets by over 200 K, in several functionals alike. Growth counts as the film's where it's near its composition, the precursor doesn't go on depositing with its residues, and no one foreign solid stays favoured, with over one atom a nm² of its foreign elements on the face, through all the doses (in unlimited growth, the precursor's) of the last cycle, or of most of the last ones where they swing. One usually is after some dose, so a real film may be impure. Growth doesn't count as self-limited where a longer dose of the precursor, or of a co-reactant with Al or Zn, was found to raise the deposit steeply, to several layers. All four functionals put every checked deposition from a halide, a carbonyl or RuO4 too far uphill, by about half of its enthalpy's mean size, so a lack of growth, or etching, may be false even where they agree. This model missed our pass mark against published processes (70% of each outcome right, and temperatures within 50 K, better than guessing their median and 75% in order). So did an earlier version, whose cases guided its changes. It ran at its own doses, on flat faces, and is fitted to no case, but wasn't built blind to any. Growth counted, self-limited or not, at any temperature that the paper tried, unless one foreign solid stayed favoured. The figures are rev-vdW-DF2's. Its new cases are too few for a pass. Of 6 processes that grew the metal, it grew it in 3, but all of those are just old cases with one more dose. In 6 that grew an oxide or a nitride, it grew no metal, but nothing else either. For 7 precursors, its temperatures of decomposition were a mean 219 K from the published ones (42% of the absolute temperature; +162 K with its sign), or 120 K (23%; +40 K) if their carbon can become graphite, against 85 K for guessing their median. Many of the published ones are only upper bounds, and one is disputed. On the old cases, which are no test of the changes, it grew the metal in 19 of the 24 that did (RPBE in 4, and rev-vdW-DF2 in 2 if every adsorbate crowds every other), and wrongly in 3 of the 11 that didn't. It was off by 78 K (16%; +58 K) in 18 lowest reported temperatures of growth, against 47 K for guessing, and by 267 K (50%; +255 K) in 8 of decomposition, or 126 K (24%; +37 K) with graphite, against 86 K. Temperatures outside 50 to 650 °C count as those ends, and without graphite 9 of the 15 precursors didn't decompose below 650 °C. Most of the processes that grew the metal burn the ligands of Ru, Rh or Ir, and none confirms the model's growth from a chloride, or of a silicide or an aluminide. The model also missed our pass mark on published processes for Co, Cu, Ni, Pt, W and four nitrides, with no silicide or aluminide among them. They were listed beforehand, but the model was then changed after runs on closely related cycles, and a few weren't calculated. In rev-vdW-DF2 it grew the metal in 13 of 15 that did (7 if every adsorbate crowds every other, and 4 in RPBE), though two of those were only a Cu precursor's own decomposition. The count stayed at 13 until more of nitrogen's steps were added, which made it 14, but that came after these results had been seen, so the gain is no test. It grew the metal in just 2 of 12 more that had been set aside as poorer tests. It grew a conducting nitride in 2 of 10 that did, and only from 450 °C. Of 28 that gave an oxide, another nitride or nothing, it wrongly grew the conductor in 11 (4 with that crowding), and nothing in 14. With O₂ or O₃ as the only co-reactant, all 12 processes of Co, Cu, Ni and W really gave oxides, but it gave the metal in 7. It was off by a mean 122 K (23% of the absolute temperature; +89 K with its sign) in 11 lowest reported temperatures of growth, most of all on the nitrides, against 79 K for guessing their median. In 11 temperatures of decomposition, many only bounds and none on Cu or Ni, it was off by 264 K (51%; +264 K), or 135 K (26%; +84 K) with graphite, against 66 K. Those figures count as 650 °C the 2 that didn't grow below that, and the 7 that didn't decompose (1 with graphite)."], "members": [{"member": "RuAl(100)", "note": "Any metal from the precursor by itself grows at this compound face's rates, though it would soon cover the face, so such growth may be false. The precursor's carbon has no sink in the model's main runs, so any that stays shuts the face, and limits the growth by assumption. A lack of deposition by the precursor alone, or a window's upper end, is therefore no sign that it's stable. In the other limit, if its carbon can also become graphite with no barrier, which may be too easy, the precursor alone first goes on depositing at 425 °C in rev-vdW-DF2. Only bare C atoms and chains become graphite, so any other fragments can jam the face, and delay that by over 100 K.", "rev-vdW-DF2": 0.0, "r²SCAN+rVV10": 0.0, "optB88-vdW": 0.0, "RPBE": 0.0}, {"member": "RuAl(110)", "note": "Any metal from the precursor by itself grows at this compound face's rates, though it would soon cover the face, so such growth may be false. The precursor's carbon has no sink in the model's main runs, so any that stays shuts the face, and limits the growth by assumption. A lack of deposition by the precursor alone, or a window's upper end, is therefore no sign that it's stable. In the other limit, if its carbon can also become graphite with no barrier, which may be too easy, the precursor alone first goes on depositing at 125 °C in rev-vdW-DF2. Only bare C atoms and chains become graphite, so any other fragments can jam the face, and delay that by over 100 K.", "rev-vdW-DF2": 0.0, "r²SCAN+rVV10": 0.0, "optB88-vdW": 0.0, "RPBE": 0.0}], "agreement": {"margin": 25.0, "all methods but RPBE": {"on_each_member's_sign": {"agree": 0, "disagree": 0, "too_close_to_tell": 2}, "on_each_pair's_order": {"agree": 0, "disagree": 0, "too_close_to_tell": 1}}, "all methods": {"on_each_member's_sign": {"agree": 0, "disagree": 0, "too_close_to_tell": 2}, "on_each_pair's_order": {"agree": 0, "disagree": 0, "too_close_to_tell": 1}}, "r²SCAN+rVV10 against rev-vdW-DF2": {"on_each_member's_sign": {"agree": 0, "disagree": 0, "too_close_to_tell": 2}, "on_each_pair's_order": {"agree": 0, "disagree": 0, "too_close_to_tell": 1}, "mean_difference": 0.0, "mean_absolute_difference_as_percent_of_the_mean_size": null, "mean_absolute_difference_in_changes_between_members_as_percent_of_their_mean_size": null}, "optB88-vdW against rev-vdW-DF2": {"on_each_member's_sign": {"agree": 0, "disagree": 0, "too_close_to_tell": 2}, "on_each_pair's_order": {"agree": 0, "disagree": 0, "too_close_to_tell": 1}, "mean_difference": 0.0, "mean_absolute_difference_as_percent_of_the_mean_size": null, "mean_absolute_difference_in_changes_between_members_as_percent_of_their_mean_size": null}, "RPBE against rev-vdW-DF2": {"on_each_member's_sign": {"agree": 0, "disagree": 0, "too_close_to_tell": 2}, "on_each_pair's_order": {"agree": 0, "disagree": 0, "too_close_to_tell": 1}, "mean_difference": 0.0, "mean_absolute_difference_as_percent_of_the_mean_size": null, "mean_absolute_difference_in_changes_between_members_as_percent_of_their_mean_size": null}}}]}